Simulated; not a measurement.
{"series": "Wet etching by OH⁻, with 3 further water molecules: Ge–OGe(OH)₃, with OH or F on the centre", "what_changes": "the number of F groups on the centre", "about": "These values are gathered from the members' own records, and the series may have further members that aren't given here. A pair of members is compared in the methods that have both. The methods disagree on it if two put it in opposite orders, each by more than any stated margin, and it's otherwise too close to tell if one is within that margin. Signs are counted likewise. A percentage is null where the mean size is within the margin. Agreement between methods doesn't show that they're right.", "quantities": [{"quantity": "the free-energy barrier at 25 °C, in kJ/mol, as the largest rise from the separate reactants, their complex or an intermediate", "methods_and_checks": ["Each cluster is a free molecule, whose name gives the bond that breaks after a dash, or as atoms 1 and 2 of its SMILES, and one step's rate isn't a film's etch rate. The functionals' values are def2-TZVPD single points by PySCF 2.15.1, in SMD water unless another continuum is named, on B3LYP-D4's structures, which a learned potential proposed, and with B3LYP-D4's vibrations. Any CCSD(T) is Psi4 1.11's DLPNO, with MP2's correction to the basis limit and ωB97M-V's solvation. The separate reactants are the cluster alone, and the etchant with its waters, each at 1 mol/L but for water, which is pure. Every method's barrier is along the path whose top is the lowest found by ωB97M-V, though it may start from a minimum beside that path, and every method's highest free energy is on that same path, which needn't be the lowest by the other methods. These calculations missed their check against measurements. ωB97M-V's barriers are 13 kJ/mol (17%) off on average for molecules in water, and order 49 of 53 clearly different pairs rightly, but its differences are about as far off as the measured ones are large. Against films' etch rates it's 27 kJ/mol (30%) off for Si, Ge and their compounds, and 44 (54%) too low for metals' oxides. It orders only 24 of 35 clear pairs of films rightly, and wrongly makes nitride faster than silica in dilute HF, and Ge slower than Si in H₂O₂.", "Water's own path also runs in such a bath, so a barrier above water's doesn't mean that this etchant slows the step."], "members": [{"member": "Ge(OH)₃–OGe(OH)₃", "note": "Associative.", "ωB97M-V": 39.3, "PBE0-D3(BJ)": 36.3, "r²SCAN-D4": 35.5, "LC-ωPBE-D3(BJ)": 42.0, "ωB97M-V in C-PCM": 40.8}, {"member": "Ge(OH)₂F–OGe(OH)₃", "note": "Associative.", "ωB97M-V": 57.6, "PBE0-D3(BJ)": 50.4, "r²SCAN-D4": 51.4, "LC-ωPBE-D3(BJ)": 58.2, "ωB97M-V in C-PCM": 60.6}, {"member": "Ge(OH)F₂–OGe(OH)₃", "note": "Associative.", "ωB97M-V": 59.4, "PBE0-D3(BJ)": 57.9, "r²SCAN-D4": 46.9, "LC-ωPBE-D3(BJ)": 58.2, "ωB97M-V in C-PCM": 59.5}], "agreement": {"margin": 4.0, "all methods": {"on_each_member's_sign": {"agree": 3, "disagree": 0}, "on_each_pair's_order": {"agree": 2, "disagree": 1}}, "PBE0-D3(BJ) against ωB97M-V": {"on_each_member's_sign": {"agree": 3, "disagree": 0}, "on_each_pair's_order": {"agree": 2, "disagree": 0, "too_close_to_tell": 1}, "mean_difference": -3.9, "mean_absolute_difference_as_percent_of_the_mean_size": 7.5, "mean_absolute_difference_in_changes_between_members_as_percent_of_their_mean_size": 28.4}, "r²SCAN-D4 against ωB97M-V": {"on_each_member's_sign": {"agree": 3, "disagree": 0}, "on_each_pair's_order": {"agree": 2, "disagree": 0, "too_close_to_tell": 1}, "mean_difference": -7.5, "mean_absolute_difference_in_changes_between_members_as_percent_of_their_mean_size": 43.3}, "LC-ωPBE-D3(BJ) against ωB97M-V": {"on_each_member's_sign": {"agree": 3, "disagree": 0}, "on_each_pair's_order": {"agree": 2, "disagree": 0, "too_close_to_tell": 1}, "mean_difference": 0.7, "mean_absolute_difference_as_percent_of_the_mean_size": 2.9, "mean_absolute_difference_in_changes_between_members_as_percent_of_their_mean_size": 19.4}, "ωB97M-V in C-PCM against ωB97M-V": {"on_each_member's_sign": {"agree": 3, "disagree": 0}, "on_each_pair's_order": {"agree": 2, "disagree": 0, "too_close_to_tell": 1}, "mean_difference": 1.53, "mean_absolute_difference_as_percent_of_the_mean_size": 2.9}}}, {"quantity": "the path's highest free energy above the separate reactants at 25 °C, in kJ/mol", "methods_and_checks": ["Each cluster is a free molecule, whose name gives the bond that breaks after a dash, or as atoms 1 and 2 of its SMILES, and one step's rate isn't a film's etch rate. The functionals' values are def2-TZVPD single points by PySCF 2.15.1, in SMD water unless another continuum is named, on B3LYP-D4's structures, which a learned potential proposed, and with B3LYP-D4's vibrations. Any CCSD(T) is Psi4 1.11's DLPNO, with MP2's correction to the basis limit and ωB97M-V's solvation. The separate reactants are the cluster alone, and the etchant with its waters, each at 1 mol/L but for water, which is pure. Every method's barrier is along the path whose top is the lowest found by ωB97M-V, though it may start from a minimum beside that path, and every method's highest free energy is on that same path, which needn't be the lowest by the other methods. These calculations missed their check against measurements. ωB97M-V's barriers are 13 kJ/mol (17%) off on average for molecules in water, and order 49 of 53 clearly different pairs rightly, but its differences are about as far off as the measured ones are large. Against films' etch rates it's 27 kJ/mol (30%) off for Si, Ge and their compounds, and 44 (54%) too low for metals' oxides. It orders only 24 of 35 clear pairs of films rightly, and wrongly makes nitride faster than silica in dilute HF, and Ge slower than Si in H₂O₂.", "Water's own path also runs in such a bath, so a barrier above water's doesn't mean that this etchant slows the step."], "members": [{"member": "Ge(OH)₃–OGe(OH)₃", "ωB97M-V": 1.3, "PBE0-D3(BJ)": 4.5, "r²SCAN-D4": -7.5, "LC-ωPBE-D3(BJ)": 13.2, "ωB97M-V in C-PCM": -11.9}, {"member": "Ge(OH)₂F–OGe(OH)₃", "ωB97M-V": -12.8, "PBE0-D3(BJ)": -12.9, "r²SCAN-D4": -23.3, "LC-ωPBE-D3(BJ)": -3.0, "ωB97M-V in C-PCM": -26.9}, {"member": "Ge(OH)F₂–OGe(OH)₃", "ωB97M-V": -18.6, "LC-ωPBE-D3(BJ)": -8.1}]}]}